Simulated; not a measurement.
{"material": "I4₁/amd YSi₂(001) on F-43m YPtSb(110)", "family": "metals on semiconductors and insulators", "design": {"substrate": "YPtSb", "film": "YSi2", "fit": 1}, "method": "One abrupt interface between two stoichiometric slabs in vacuum, at 0 K, with the film strained to the substrate. Indices are on the axes of each space group's standard setting. Each crystal was relaxed beforehand in r²SCAN+rVV10 in VASP. The learned potential PET-MAD ranked its faces and endings, and with D3 chose the arrangement, and but for magnetic metals and some other magnets set the film's thinning and inner displacements and each slab's far face, which DFT holds as they are. r²SCAN+rVV10 in our DFT code (PAW, 480 eV, dipole correction) relaxed up to 6 Å on each side of the interface, and the same atoms of each slab alone, for up to three pairs of endings. The values are those of the pair with the highest work of separation less the cost of its two cuts, which is the potential's less what the bare slabs gain in DFT. Band edges are those of the unstrained bulk crystals in HSE06, plus any spin–orbit shift from r²SCAN in VASP, lined up by the atoms' potentials in each slab's middle, and followed to the interface along any field there.", "check_against_measurements": {"summary": "The barriers were compared with published measurements on 249 pairs, whatever face was measured and with a pair's two barriers related by its measured gap, and were 0.45 eV off for electrons and 0.53 for holes (root mean square), with the largest misses on wide gaps. Their differences between two substrates under one metal beat predicting none, though for electrons only narrowly without the gaps of over 5 eV, but those between two metals on one substrate didn't: they were 0.44 eV off against 0.38, though 70% of those measured at 0.2 eV or more had the right sign. The works were compared with those of 62 pairs, mostly from liquid drops on ceramics or glass and then raised by 28% (the median by which the solid metals' calculated surface energies exceed their liquids' measured surface tensions), and were 0.76 J/m² too high on average, most of all on nitrides, SiC and diamond, and their differences were worse than predicting none (1.04 against 0.54 J/m²). The dipole is unchecked. Where two metals' barriers were calculated to differ by 0.65 eV or more, the measured difference was typically a third of that, so a ranking of metals is the calculation's, and may not hold in real contacts. The 25 electron barriers that were calculated at 0.6 eV or less, with 1.5 eV or more for holes, were 0.5 eV too low on average. About a fifth of the library was added after this comparison: most of its magnets, ordered alloys and semimetals, every crystal of over 24 atoms, and those with Pr, Nd or a noble gas. Eleven electron barriers with those metals, seven of them Cr's, were then 0.77 eV off, or 0.43 without Cr on BN, which was 2.2 eV too low. Three more were stopped unfinished.", "properties": {"electron barrier": {"bar": "missed, with an error in a change of substrate of 0.63 eV, against a bar of 0.40 and 1.31 for predicting no change", "least_change_taken_as_resolved": "0.65 eV"}, "hole barrier": {"bar": "missed, with an error in a change of substrate of 0.80 eV, against a bar of 0.40 and 1.71 for predicting no change", "least_change_taken_as_resolved": "0.8 eV"}}, "failed": {"a barrier's change between two metals on one substrate": "an error of 0.44 eV, against a bar of 0.40 and 0.38 for predicting no change", "work of separation": "an error in a change of 1.04 J/m², against a bar of 0.45 and 0.54 for predicting no change"}}, "known_limit": "Against measurements of liquid metals on crystals with a gap, this method's works of separation did worse than predicting no change. They are those of ideal, clean faces, and can be many times the measured ones, above all on diamond, SiC and nitrides. Our DFT code often warns that a k-mesh, which is shifted off Γ, lacks the crystal's symmetry. For 107 bulk crystals with that warning, the HSE06 gaps were within 0.1 eV of VASP's. Its effect on the slabs is untested.", "warnings": ["Nothing tests how far the two crystals would react in time, or whether this interface could be grown. Other faces, endings or oxygen contents can give very different values."], "caution": "Some of these results are doubtful; see the notes after them.", "substrate": {"formula": "YPtSb", "space_group": "F-43m", "lattice_lengths_A": [6.566, 6.566, 6.566], "face": "(110)", "cells_in_the_ending": 1, "outer_planes_before_relaxing": "YPtSb, YPtSb at 2.3 Å", "on_the_relaxed_bare_face": "each element's outermost atom lies at a depth of 0.0 Å for Sb, 0.1 Å for Y and 0.3 Å for Pt", "hse06_gap_eV": 0.64, "r2scan_rvv10_gap_without_spin_orbit_coupling_eV": 0.53, "spin_orbit_coupling_included": true, "bare_ionisation_energy_eV": 3.63, "bare_electron_affinity_eV": 2.99}, "film": {"formula": "YSi2", "space_group": "I4_1/amd", "lattice_lengths_A": [3.953, 3.953, 14.593], "face": "(001)", "cells_in_the_ending": 1, "outer_planes_before_relaxing": "Si, Y at 1.2 Å, Si at 2.4 Å", "on_the_relaxed_bare_face": "each element's outermost atom lies at a depth of 0.0 Å for Si and 1.2 Å for Y", "note": "The lattice lengths are the unstrained crystal's, and the bare levels the strained film's.", "bare_work_function_eV": 4.49}, "fit": "6 cells of YSi₂(001) on 3 of YPtSb(110), with [010] along [1-1-2], in 91.4 Å² and 162 atoms; the film is strained by +1.7% and −4.1% in the plane and +2.0% along its normal", "values": {"electron_barrier_eV": 0.64, "hole_barrier_eV": 0.0, "work_of_separation_J_per_m2": 1.87, "shortest_distance_across_A": 2.42, "interface_dipole_eV": 0.86}, "standard_errors": {}, "definitions": {"electron_barrier_eV": "The substrate's conduction edge less the Fermi level.", "hole_barrier_eV": "The Fermi level less the substrate's valence edge.", "work_of_separation_J_per_m2": "The energy to part the interface into two relaxed slabs, with the film still strained.", "shortest_distance_across_A": "The shortest distance between an atom of the substrate and one of the film.", "interface_dipole_eV": "How far joining raises the film's levels against the substrate's, from where a common vacuum level puts them."}, "search": ["the learned potential PET-MAD, with D3's dispersion, relaxed 32 placings, and has a work of separation of 1.83 J/m² for this one", "YPtSb ends, before relaxing and in one cell of its face, in YPtSb, YPtSb at 2.3 Å", "YSi₂ ends, before relaxing and in one cell of its face, in Si, Y at 1.2 Å, Si at 2.4 Å"], "other_endings": [], "bonding": "shortest distance across 2.42 Å (Si–Pt, the film's atom first); contacts within 1.17 times their covalent radii and 0.7 Å of both atoms' shortest: Si–Pt 5.5 per nm² at 2.42–2.59 Å, Si–Sb 3.3 per nm² at 2.59–2.86 Å, Si–Y 7.7 per nm² at 2.77–3.09 Å, Y–Y 1.1 per nm² at 3.53 Å", "structure": {"cell_A": [[4.643, 6.566, 0.0], [-9.285, 6.566, 0.0], [0.0, 0.0, 50.4]], "symbols": "Y Pt Sb Y Pt Sb Y Pt Sb Y Pt Sb Y Pt Sb Y Pt Sb Y Pt Sb Y Pt Sb Y Pt Sb Y Pt Sb Y Pt Sb Y Pt Sb Y Pt Sb Y Pt Sb Y Pt Sb Y Pt Sb Y Pt Sb Y Pt Sb Y Pt Sb Y Pt Sb Y Pt Sb Y Pt Sb Y Pt Sb Y Pt Sb Y Pt Sb Y Pt Sb Y Pt Sb Y Pt Sb Y Pt Sb Y Pt Sb Si Y Si Si Y Si Si Y Si Si Y Si Si Y Si Si Y Si Si Y Si Si Y Si Si Y Si Si Y Si Si Y Si Si Y Si Si Y Si Si Y Si Si Y Si Si Y Si Si Y Si Si Y Si Si Y Si Si Y Si Si Y Si Si Y Si Si Y Si Si Y Si", "substrate_atoms": 90, "positions_from_the_learned_potential_A": [[-2.32, 9.84, 7.12], [-4.64, 11.52, 7.32], [-2.32, 6.56, 7.02], [-4.64, 6.59, 9.44], [-2.32, 8.24, 9.43], [-4.64, 9.83, 9.45], [-2.32, 9.85, 11.76], [-4.64, 11.49, 11.76], [-2.32, 6.57, 11.76], [-4.64, 13.13, 14.08], [-2.32, 8.21, 14.08], [-4.64, 9.85, 14.08], [-2.32, 9.85, 16.41], [-4.64, 11.49, 16.41], [-2.32, 6.57, 16.41], [-4.64, 6.57, 18.73], [-2.32, 8.21, 18.73], [-4.64, 9.85, 18.73], [-2.32, 9.85, 21.05], [-4.64, 11.49, 21.05], [-6.96, 6.57, 21.05], [-4.64, 6.57, 23.37], [-2.32, 8.21, 23.37], [-4.64, 9.85, 23.37], [-2.34, 9.78, 25.78], [-4.62, 11.47, 25.64], [-2.31, 6.55, 25.69], [-4.52, 6.49, 28.11], [-2.23, 8.49, 28.57], [-4.72, 9.83, 28.1], [-6.96, 9.84, 7.12], [0.0, 4.96, 7.32], [-6.96, 6.56, 7.02], [0.0, 0.02, 9.44], [-6.97, 8.24, 9.43], [-0.0, 3.27, 9.45], [2.32, 3.28, 11.76], [0.0, 4.92, 11.76], [-6.96, 6.57, 11.76], [-0.0, 6.57, 14.08], [-6.96, 8.21, 14.08], [0.0, 3.28, 14.08], [-6.96, 9.85, 16.41], [-0.0, 4.92, 16.41], [-6.96, 6.57, 16.41], [0.0, 0.0, 18.73], [-6.96, 8.21, 18.73], [0.0, 3.28, 18.73], [-6.96, 9.85, 21.05], [-0.0, 4.92, 21.05], [2.32, 6.57, 21.05], [0.0, 0.0, 23.37], [-6.96, 8.21, 23.37], [-0.0, 3.28, 23.37], [-6.94, 9.85, 25.65], [0.01, 4.96, 25.73], [-6.97, 6.54, 25.68], [4.5, 6.39, 28.04], [-7.0, 8.1, 27.97], [0.0, 3.14, 27.83], [-2.32, 3.27, 7.12], [-4.64, 4.96, 7.32], [2.32, 6.56, 7.02], [0.0, 6.59, 9.44], [-2.32, 1.68, 9.43], [-0.0, 9.83, 9.45], [-2.32, 3.28, 11.76], [-4.64, 4.92, 11.76], [2.32, 6.57, 11.76], [-4.64, 6.57, 14.08], [2.32, 8.21, 14.08], [-0.0, 9.85, 14.08], [-2.32, 3.28, 16.41], [-4.64, 4.92, 16.41], [2.32, 6.57, 16.41], [-0.0, 6.57, 18.73], [-2.32, 1.64, 18.73], [-0.0, 9.85, 18.73], [-2.32, 3.28, 21.05], [-4.64, 4.92, 21.05], [-2.32, 6.57, 21.05], [-0.0, 6.57, 23.37], [2.32, 8.21, 23.37], [-4.64, 3.28, 23.37], [-2.31, 3.31, 25.61], [-4.67, 4.94, 25.66], [2.3, 6.57, 25.7], [-0.01, 6.46, 28.18], [-2.34, 1.68, 28.03], [-4.53, 3.24, 27.83], [-1.52, 7.92, 43.38], [-1.13, 5.18, 42.23], [-1.51, 7.92, 41.08], [0.03, 6.82, 39.75], [-2.68, 6.27, 38.59], [0.03, 6.82, 37.43], [-1.13, 5.18, 36.21], [-1.5, 7.92, 35.03], [-1.18, 5.17, 33.88], [-2.66, 6.18, 32.41], [0.03, 6.78, 31.7], [2.57, 7.13, 30.16], [1.57, 5.73, 43.38], [1.97, 3.0, 42.23], [1.58, 5.73, 41.08], [3.12, 4.63, 39.75], [0.42, 4.08, 38.59], [3.12, 4.63, 37.43], [1.96, 2.99, 36.21], [1.57, 5.73, 35.03], [1.91, 3.02, 33.87], [0.25, 4.01, 32.51], [3.07, 4.58, 31.47], [-7.12, 6.29, 29.61], [-4.62, 10.11, 43.38], [-4.22, 7.37, 42.23], [-4.61, 10.11, 41.08], [-3.07, 9.01, 39.75], [-5.77, 8.46, 38.59], [-3.07, 9.01, 37.43], [-4.23, 7.37, 36.21], [-4.62, 10.09, 35.03], [-4.15, 7.36, 33.87], [-5.79, 8.48, 32.62], [-3.14, 8.97, 31.49], [-1.6, 10.63, 29.65], [-3.84, 4.64, 43.38], [1.19, 8.47, 42.23], [-3.83, 4.64, 41.08], [-2.29, 3.53, 39.75], [-0.36, 9.55, 38.59], [-2.29, 3.54, 37.43], [1.19, 8.46, 36.21], [-3.86, 4.63, 35.05], [1.2, 8.54, 33.85], [-0.29, 9.59, 32.33], [-2.44, 3.57, 30.47], [0.49, 4.2, 30.2], [-0.75, 2.45, 43.38], [4.29, 6.28, 42.23], [-0.74, 2.45, 41.08], [0.8, 1.35, 39.75], [2.74, 7.36, 38.59], [0.8, 1.35, 37.43], [4.28, 6.27, 36.21], [-0.75, 2.43, 35.04], [4.29, 6.25, 33.81], [2.74, 7.47, 32.48], [0.75, 1.39, 31.47], [-5.91, 8.33, 30.21], [-6.94, 6.82, 43.38], [-1.9, 10.66, 42.23], [-6.93, 6.83, 41.08], [-5.39, 5.72, 39.75], [-3.45, 11.74, 38.59], [-5.39, 5.72, 37.43], [-1.91, 10.65, 36.21], [-6.93, 6.81, 34.99], [-1.92, 10.63, 33.8], [-3.46, 11.74, 32.35], [-5.33, 5.8, 31.74], [-2.42, 6.51, 30.03]], "relaxed_positions_A": [[-2.32, 9.84, 7.12], [-4.64, 11.52, 7.32], [-2.32, 6.56, 7.02], [-4.64, 6.59, 9.44], [-2.32, 8.24, 9.43], [-4.64, 9.83, 9.45], [-2.32, 9.85, 11.76], [-4.64, 11.49, 11.76], [-2.32, 6.57, 11.76], [-4.64, 13.13, 14.08], [-2.32, 8.21, 14.08], [-4.64, 9.85, 14.08], [-2.32, 9.85, 16.41], [-4.64, 11.49, 16.41], [-2.32, 6.57, 16.41], [-4.64, 6.57, 18.73], [-2.32, 8.21, 18.73], [-4.64, 9.85, 18.73], [-2.32, 9.85, 21.05], [-4.64, 11.49, 21.05], [-6.96, 6.57, 21.05], [-4.64, 6.57, 23.37], [-2.32, 8.21, 23.37], [-4.64, 9.85, 23.37], [-2.34, 9.86, 25.75], [-4.65, 11.49, 25.63], [-2.3, 6.6, 25.75], [-4.53, 6.47, 28.12], [-2.27, 8.44, 28.3], [-4.73, 9.86, 28.11], [-6.96, 9.84, 7.12], [0.0, 4.96, 7.32], [-6.96, 6.56, 7.02], [0.0, 0.02, 9.44], [-6.97, 8.24, 9.43], [-0.0, 3.27, 9.45], [2.32, 3.28, 11.76], [0.0, 4.92, 11.76], [-6.96, 6.57, 11.76], [0.0, 6.57, 14.08], [-6.96, 8.21, 14.08], [0.0, 3.28, 14.08], [-6.96, 9.85, 16.41], [0.0, 4.92, 16.41], [-6.96, 6.57, 16.41], [0.0, 0.0, 18.73], [-6.96, 8.21, 18.73], [0.0, 3.28, 18.73], [-6.96, 9.85, 21.05], [0.0, 4.92, 21.05], [2.32, 6.57, 21.05], [0.0, 0.0, 23.37], [-6.96, 8.21, 23.37], [0.0, 3.28, 23.37], [-6.95, 9.85, 25.67], [0.01, 4.96, 25.7], [-6.97, 6.56, 25.68], [4.5, 6.42, 28.04], [-6.98, 8.09, 27.96], [0.01, 3.13, 27.84], [-2.32, 3.27, 7.12], [-4.64, 4.96, 7.32], [2.32, 6.56, 7.02], [0.0, 6.59, 9.44], [-2.32, 1.68, 9.43], [-0.0, 9.83, 9.45], [-2.32, 3.28, 11.76], [-4.64, 4.92, 11.76], [2.32, 6.57, 11.76], [-4.64, 6.57, 14.08], [2.32, 8.21, 14.08], [0.0, 9.85, 14.08], [-2.32, 3.28, 16.41], [-4.64, 4.92, 16.41], [2.32, 6.57, 16.41], [0.0, 6.57, 18.73], [-2.32, 1.64, 18.73], [0.0, 9.85, 18.73], [-2.32, 3.28, 21.05], [-4.64, 4.92, 21.05], [-2.32, 6.57, 21.05], [0.0, 6.57, 23.37], [2.32, 8.21, 23.37], [-4.64, 3.28, 23.37], [-2.31, 3.31, 25.64], [-4.64, 4.94, 25.65], [2.28, 6.58, 25.7], [0.02, 6.38, 28.26], [-2.36, 1.65, 28.01], [-4.52, 3.25, 27.88], [-1.52, 7.83, 43.48], [-1.13, 5.1, 42.33], [-1.52, 7.83, 41.18], [0.03, 6.73, 39.85], [-2.68, 6.18, 38.69], [0.03, 6.73, 37.52], [-1.13, 5.09, 36.3], [-1.53, 7.83, 35.08], [-1.25, 5.08, 33.92], [-2.7, 6.11, 32.35], [0.02, 6.68, 31.77], [2.56, 7.07, 30.13], [1.57, 5.64, 43.48], [1.96, 2.91, 42.33], [1.58, 5.64, 41.18], [3.12, 4.54, 39.85], [0.41, 3.99, 38.69], [3.12, 4.54, 37.52], [1.96, 2.9, 36.3], [1.57, 5.63, 35.1], [1.94, 2.92, 33.92], [0.3, 3.94, 32.61], [3.07, 4.52, 31.53], [-7.11, 6.24, 29.55], [-4.62, 10.02, 43.48], [-4.23, 7.28, 42.33], [-4.61, 10.02, 41.18], [-3.07, 8.92, 39.85], [-5.78, 8.37, 38.69], [-3.07, 8.92, 37.52], [-4.23, 7.28, 36.3], [-4.61, 10.01, 35.11], [-4.16, 7.26, 33.89], [-5.78, 8.39, 32.6], [-3.12, 8.89, 31.48], [-1.8, 10.57, 29.44], [-3.84, 4.55, 43.48], [1.19, 8.38, 42.33], [-3.84, 4.55, 41.18], [-2.3, 3.45, 39.85], [-0.36, 9.46, 38.69], [-2.29, 3.45, 37.52], [1.19, 8.37, 36.3], [-3.87, 4.54, 35.12], [1.21, 8.44, 33.89], [-0.3, 9.48, 32.41], [-2.35, 3.56, 30.58], [0.5, 4.09, 30.28], [-0.75, 2.36, 43.48], [4.28, 6.19, 42.33], [-0.74, 2.36, 41.18], [0.8, 1.26, 39.85], [2.74, 7.28, 38.69], [0.8, 1.26, 37.52], [4.28, 6.18, 36.3], [-0.75, 2.36, 35.09], [4.23, 6.2, 33.84], [2.75, 7.43, 32.45], [0.8, 1.29, 31.5], [-5.85, 8.25, 30.19], [-6.94, 6.74, 43.48], [-1.91, 10.57, 42.33], [-6.93, 6.74, 41.18], [-5.39, 5.63, 39.85], [-3.45, 11.65, 38.69], [-5.39, 5.64, 37.52], [-1.91, 10.56, 36.3], [-6.95, 6.72, 35.07], [-1.91, 10.52, 33.87], [-3.48, 11.64, 32.51], [-5.39, 5.66, 31.74], [-2.37, 6.46, 29.96]], "largest_force_eV_per_A": 0.073}, "notes_on_the_results": {"warnings": ["The joined cell has rearranged, moving an atom of Si in YSi₂ by 1.9 Å, and another search could end elsewhere."]}, "run_times": ["structure search with the learned potential PET-MAD and D3 (162 atoms): 268 s on 16 vCPUs (AMD EPYC).", "r²SCAN+rVV10 potentials and edges of a bulk crystal in our DFT code (3 atoms): 6 s on 16 vCPUs (AMD EPYC).", "HSE06 band edges of a bulk crystal in our DFT code (3 atoms): 9 s on 16 vCPUs (AMD EPYC).", "r²SCAN+rVV10 relaxation of a slab in our DFT code, 3 runs (72 to 162 atoms): 52 to 645 s each on 16 vCPUs (Intel Xeon).", "r²SCAN+rVV10 single point of a slab in our DFT code (162 atoms): 352 s on 60 vCPUs (Intel Xeon).", "r²SCAN+rVV10 single point of a slab in our DFT code, 2 runs (72 to 90 atoms): 72 to 366 s each on 16 vCPUs (Intel Xeon)."]}